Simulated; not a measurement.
{"material": "Cmcm InPO₄(011) on Pna2₁ ZnSiN₂(010)", "family": "junctions of semiconductors and insulators", "design": {"substrate": "ZnSiN2", "film": "InPO4", "fit": 1}, "method": "One abrupt interface between two stoichiometric slabs in vacuum, at 0 K, with the film strained to the substrate. Indices are on the axes of each space group's standard setting. Each crystal was relaxed beforehand in r²SCAN+rVV10 in VASP. The learned potential PET-MAD ranked its faces and endings, and with D3 chose the arrangement, and but for magnetic metals and some other magnets set the film's thinning and inner displacements and each slab's far face, which DFT holds as they are. r²SCAN+rVV10 in our DFT code (PAW, 480 eV, dipole correction) relaxed up to 6 Å on each side of the interface, and the same atoms of each slab alone, for up to three pairs of endings. The values are those of the pair with the highest work of separation less the cost of its two cuts, which is the potential's less what the bare slabs gain in DFT. Band edges are those of the unstrained bulk crystals in HSE06, plus any spin–orbit shift from r²SCAN in VASP, lined up by the atoms' potentials in each slab's middle, and followed to the interface along any field there.", "check_against_measurements": {"summary": "The valence offsets were compared with published measurements on 103 pairs, whatever face was measured, and the conduction offsets on 40, many of them derived from measured gaps. They were 0.91 and 0.93 eV off (root mean square). Half of the valence offsets were within 0.38 eV, but 19 missed by over 1 eV, and the worst by 3.9 eV. Sorted afterwards, those with a face that is said to be made neutral by a partly filled plane, or with a warning of a field, did no better than predicting no change, and those with a gap of over 6 eV were about 1.2 eV off. The work and the dipole are unchecked. About a fifth of the library was added after this comparison: most of its magnets, ordered alloys and semimetals, every crystal of over 24 atoms, and those with Pr, Nd or a noble gas.", "properties": {"valence offset": {"bar": "missed, with a mean error in a change of 0.92 eV, against a bar of 0.35 and 1.76 for predicting no change", "least_change_taken_as_resolved": "0.95 eV"}, "conduction offset": {"bar": "missed, with a mean error in a change of 0.70 eV, against a bar of 0.35 and 1.42 for predicting no change", "least_change_taken_as_resolved": "0.95 eV"}}}, "warnings": ["Nothing tests how far the two crystals would react in time, or whether this interface could be grown. Other faces, endings or oxygen contents can give very different values."], "caution": "Some of these results are doubtful; see the notes after them.", "substrate": {"formula": "ZnSiN2", "space_group": "Pna2_1", "lattice_lengths_A": [5.229, 6.244, 5.019], "face": "(010)", "cells_in_the_ending": 1, "outer_planes_before_relaxing": "ZnSiN, N at 0.3 Å, ZnSiN at 1.7 Å, N at 1.9 Å", "on_the_relaxed_bare_face": "each element's outermost atom lies at a depth of 0.0 Å for N, 0.3 Å for Zn and 0.5 Å for Si", "hse06_gap_eV": 4.88, "r2scan_rvv10_gap_without_spin_orbit_coupling_eV": 3.86, "spin_orbit_coupling_included": true, "bare_ionisation_energy_eV": 7.25, "bare_electron_affinity_eV": 2.37}, "film": {"formula": "InPO4", "space_group": "Cmcm", "lattice_lengths_A": [5.329, 7.944, 6.783], "face": "(011)", "cells_in_the_ending": 1, "outer_planes_before_relaxing": "O₄, P at 0.6 Å, In₂ at 1.1 Å, P at 1.7 Å", "on_the_relaxed_bare_face": "each element's outermost atom lies at a depth of 0.0 Å for O, 0.7 Å for P and 1.1 Å for In", "note": "The lattice lengths are the unstrained crystal's, and the bare levels the strained film's.", "hse06_gap_eV": 4.53, "r2scan_rvv10_gap_without_spin_orbit_coupling_eV": 3.34, "spin_orbit_coupling_included": true, "bare_ionisation_energy_eV": 8.94, "bare_electron_affinity_eV": 4.41}, "fit": "1 cell of InPO₄(011) on 2 of ZnSiN₂(010), with [100] along [100], in 52.5 Å² and 180 atoms; the film is strained by −1.9% and −3.9% in the plane and +2.3% along its normal", "values": {"valence_offset_eV": -1.3, "conduction_offset_eV": -1.65, "work_of_separation_J_per_m2": 1.78, "shortest_distance_across_A": 1.71, "interface_dipole_eV": 0.39, "alignment": "staggered (type II), with the lower conduction edge in InPO₄ and the higher valence edge in ZnSiN₂"}, "standard_errors": {}, "definitions": {"valence_offset_eV": "The film's valence edge less the substrate's.", "conduction_offset_eV": "The film's conduction edge less the substrate's.", "work_of_separation_J_per_m2": "The energy to part the interface into two relaxed slabs, with the film still strained.", "shortest_distance_across_A": "The shortest distance between an atom of the substrate and one of the film.", "interface_dipole_eV": "How far joining raises the film's levels against the substrate's, from where a common vacuum level puts them."}, "search": ["the learned potential PET-MAD, with D3's dispersion, relaxed 64 placings of 2 pairs of endings, and has a work of separation of 1.73 J/m² for this one", "ZnSiN₂ ends, before relaxing and in one cell of its face, in ZnSiN, N at 0.3 Å, ZnSiN at 1.7 Å, N at 1.9 Å", "InPO₄ ends, before relaxing and in one cell of its face, in O₄, P at 0.6 Å, In₂ at 1.1 Å, P at 1.7 Å"], "other_endings": ["in the same DFT with ZnSiN₂ ending in another arrangement of the same planes, which ranks 0.15 J/m² behind: valence offset −1.52 eV, conduction offset −1.87 eV, dipole +0.13 eV and work of separation 1.55 J/m², with a bare ionisation energy of 7.28 eV for ZnSiN₂ and O–Si nearest across (its joined cell's furthest atom, of In, moved 1.49 Å; less sure, for a rearranged joined cell and a rearranged bare slab)"], "bonding": "shortest distance across 1.71 Å (O–Si, the film's atom first); contacts within 1.17 times their covalent radii and 0.7 Å of both atoms' shortest: O–Si 3.8 per nm² at 1.71–1.72 Å, O–Zn 1.9 per nm² at 2.06 Å, In–N 3.8 per nm² at 2.11–2.17 Å", "structure": {"cell_A": [[0.0, 5.229, 0.0], [-10.037, 0.0, 0.0], [0.0, 0.0, 50.4]], "symbols": "N Zn Si N N Si Zn N N Zn Si N N Si Zn N N Zn Si N N Si Zn N N Zn Si N N Si Zn N N Zn Si N N Si Zn N N Zn Si N N Si Zn N N Zn Si N N Si Zn N N Zn Si N N Si Zn N N Zn Si N N Si Zn N N Zn Si N N Si Zn N N Zn Si N N Si Zn N N Zn Si N N Si Zn N O O O O P In In P O O O O O O O O P In In P O O O O O O O O P In In P O O O O O O O O P In In P O O O O O O O O P In In P O O O O O O O O P In In P O O O O O O O O P In In P O O O O", "substrate_atoms": 96, "positions_from_the_learned_potential_A": [[-4.27, 2.89, 6.81], [-5.12, 4.56, 7.12], [-2.73, 3.15, 7.29], [-2.02, 4.67, 7.19], [-2.02, 2.05, 8.38], [-2.52, 0.39, 8.55], [-5.03, 2.13, 8.49], [-4.25, 0.28, 8.73], [-1.75, 4.96, 9.97], [-2.51, 3.07, 10.16], [-0.0, 4.85, 10.14], [-4.55, 3.17, 10.28], [-4.54, 0.56, 11.53], [-0.0, 2.23, 11.68], [-2.51, 0.44, 11.7], [-1.74, 2.32, 11.85], [-4.25, 2.91, 13.08], [-5.02, 4.79, 13.24], [-2.51, 2.99, 13.25], [-2.03, 4.67, 13.41], [-2.03, 2.05, 14.64], [-2.51, 0.38, 14.81], [-5.02, 2.18, 14.81], [-4.25, 0.29, 14.97], [-1.74, 4.94, 16.21], [-2.51, 3.05, 16.37], [-0.0, 4.85, 16.37], [-4.54, 3.18, 16.54], [-4.54, 0.56, 17.76], [-0.0, 2.23, 17.93], [-2.51, 0.44, 17.93], [-1.74, 2.32, 18.09], [-4.25, 2.9, 19.33], [-5.01, 4.79, 19.5], [-2.52, 3.0, 19.5], [-2.04, 4.68, 19.64], [-2.04, 2.08, 20.91], [-2.53, 0.4, 21.02], [-5.02, 2.21, 21.1], [-4.26, 0.3, 21.21], [-1.76, 4.96, 22.42], [-2.53, 3.13, 22.71], [-0.01, 4.9, 22.52], [-4.55, 3.22, 22.85], [-4.47, 0.64, 24.0], [-0.02, 2.22, 24.03], [-2.56, 0.71, 23.97], [-1.68, 2.37, 24.48], [-9.29, 2.89, 6.81], [-0.1, 4.56, 7.12], [-7.75, 3.15, 7.29], [-7.03, 4.67, 7.19], [-7.03, 2.05, 8.38], [-7.54, 0.39, 8.55], [-0.01, 2.13, 8.49], [-9.27, 0.28, 8.73], [-6.76, 4.96, 9.97], [-7.53, 3.07, 10.16], [-5.02, 4.85, 10.14], [-9.56, 3.17, 10.28], [-9.56, 0.56, 11.53], [-5.02, 2.23, 11.68], [-7.53, 0.44, 11.7], [-6.76, 2.32, 11.85], [-9.27, 2.91, 13.08], [-10.04, 4.79, 13.24], [-7.53, 2.99, 13.25], [-7.05, 4.67, 13.41], [-7.05, 2.05, 14.64], [-7.53, 0.38, 14.81], [-10.04, 2.18, 14.81], [-9.27, 0.29, 14.97], [-6.76, 4.94, 16.21], [-7.53, 3.05, 16.37], [-5.02, 4.85, 16.37], [-9.56, 3.18, 16.54], [-9.56, 0.56, 17.76], [-5.02, 2.23, 17.93], [-7.53, 0.44, 17.93], [-6.76, 2.32, 18.09], [-9.26, 2.91, 19.31], [-0.01, 4.78, 19.44], [-7.52, 2.99, 19.5], [-7.03, 4.66, 19.62], [-7.05, 2.06, 20.91], [-7.52, 0.37, 21.0], [-10.02, 2.18, 21.04], [-9.27, 0.28, 21.09], [-6.73, 4.9, 22.39], [-7.52, 3.06, 22.73], [-5.0, 4.9, 22.67], [-9.57, 3.25, 22.73], [-9.55, 0.68, 23.74], [-5.08, 2.23, 24.2], [-7.63, 0.54, 23.86], [-6.75, 2.19, 24.46], [-3.0, 2.16, 43.57], [-3.06, 4.67, 43.59], [-0.87, 3.46, 43.53], [-5.9, 3.42, 43.56], [-2.38, 3.43, 43.02], [-4.01, 0.81, 42.4], [-9.38, 3.43, 42.29], [-6.07, 3.43, 42.11], [-2.47, 3.45, 41.49], [-7.55, 3.43, 41.59], [-5.44, 4.7, 41.4], [-5.45, 2.15, 41.4], [-0.16, 4.78, 40.87], [-0.17, 2.06, 40.88], [-8.1, 0.82, 40.84], [-2.91, 0.83, 40.62], [-9.5, 0.81, 40.28], [-1.38, 3.42, 39.72], [-6.31, 0.81, 39.85], [-3.2, 0.81, 39.14], [-9.74, 0.82, 38.79], [-4.64, 0.82, 38.69], [-2.51, 2.06, 38.52], [-2.53, 4.78, 38.54], [-7.27, 2.16, 38.31], [-7.28, 4.69, 38.32], [-5.17, 3.44, 38.21], [-0.08, 3.43, 38.04], [-6.6, 3.43, 37.69], [-8.47, 0.82, 37.12], [-3.45, 3.43, 37.12], [-0.31, 3.43, 36.55], [-6.82, 3.44, 36.2], [-1.73, 3.45, 36.03], [-9.67, 4.7, 35.94], [-9.65, 2.18, 35.94], [-4.36, 4.77, 35.65], [-4.41, 2.07, 35.66], [-2.27, 0.82, 35.57], [-7.22, 0.81, 35.4], [-3.7, 0.82, 35.05], [-5.57, 3.43, 34.48], [-0.55, 0.81, 34.48], [-7.44, 0.82, 33.91], [-3.92, 0.83, 33.56], [-8.86, 0.83, 33.39], [-6.77, 2.08, 33.31], [-6.75, 4.79, 33.3], [-1.46, 2.16, 33.01], [-1.5, 4.68, 33.02], [-9.41, 3.43, 32.93], [-4.31, 3.43, 32.76], [-0.79, 3.43, 32.42], [-2.67, 0.82, 31.84], [-7.69, 3.43, 31.84], [-4.54, 3.43, 31.27], [-1.03, 3.49, 30.94], [-5.97, 3.44, 30.75], [-3.84, 4.69, 30.63], [-3.89, 2.15, 30.65], [-8.56, 4.71, 30.27], [-8.58, 1.98, 30.41], [-6.45, 0.78, 30.15], [-1.43, 1.0, 30.12], [-7.89, 0.76, 29.73], [-9.85, 3.22, 29.28], [-4.74, 0.77, 29.08], [-1.6, 0.71, 28.65], [-8.14, 0.85, 28.23], [-2.99, 0.87, 28.02], [-0.77, 1.82, 27.89], [-1.12, 4.52, 28.35], [-5.63, 2.29, 27.65], [-5.48, 4.79, 27.3], [-3.42, 3.46, 27.71], [-8.57, 3.47, 27.55], [-4.79, 3.47, 27.05], [-7.31, 1.63, 26.5], [-1.83, 3.06, 26.48], [-9.03, 4.04, 26.2], [-4.48, 3.09, 25.55], [-0.37, 4.64, 26.05], [-7.87, 4.88, 25.69], [-9.16, 2.66, 25.41]], "relaxed_positions_A": [[-4.27, 2.89, 6.81], [-5.12, 4.56, 7.12], [-2.73, 3.15, 7.29], [-2.02, 4.67, 7.19], [-2.02, 2.05, 8.38], [-2.52, 0.39, 8.55], [-5.03, 2.13, 8.49], [-4.25, 0.28, 8.73], [-1.75, 4.96, 9.97], [-2.51, 3.07, 10.16], [-0.0, 4.85, 10.14], [-4.55, 3.17, 10.28], [-4.54, 0.56, 11.53], [-0.0, 2.23, 11.68], [-2.51, 0.44, 11.7], [-1.74, 2.32, 11.85], [-4.25, 2.91, 13.08], [-5.02, 4.79, 13.24], [-2.51, 2.99, 13.25], [-2.03, 4.67, 13.41], [-2.03, 2.05, 14.64], [-2.51, 0.38, 14.81], [-5.02, 2.18, 14.81], [-4.25, 0.29, 14.97], [-1.74, 4.94, 16.21], [-2.51, 3.05, 16.37], [-0.0, 4.85, 16.37], [-4.54, 3.18, 16.54], [-4.54, 0.56, 17.76], [-0.0, 2.23, 17.93], [-2.51, 0.44, 17.93], [-1.74, 2.32, 18.09], [-4.25, 2.9, 19.34], [-5.01, 4.79, 19.49], [-2.52, 3.0, 19.5], [-2.04, 4.68, 19.65], [-2.04, 2.08, 20.92], [-2.53, 0.4, 21.03], [-5.01, 2.2, 21.09], [-4.26, 0.3, 21.22], [-1.76, 4.95, 22.43], [-2.54, 3.12, 22.69], [-0.01, 4.89, 22.53], [-4.56, 3.21, 22.86], [-4.47, 0.64, 24.02], [-0.02, 2.22, 24.04], [-2.55, 0.68, 23.99], [-1.69, 2.38, 24.47], [-9.29, 2.89, 6.81], [-0.1, 4.56, 7.12], [-7.75, 3.15, 7.29], [-7.03, 4.67, 7.19], [-7.03, 2.05, 8.38], [-7.54, 0.39, 8.55], [-0.01, 2.13, 8.49], [-9.27, 0.28, 8.73], [-6.76, 4.96, 9.97], [-7.53, 3.07, 10.16], [-5.02, 4.85, 10.14], [-9.56, 3.17, 10.28], [-9.56, 0.56, 11.53], [-5.02, 2.23, 11.68], [-7.53, 0.44, 11.7], [-6.76, 2.32, 11.85], [-9.27, 2.91, 13.08], [-10.04, 4.79, 13.24], [-7.53, 2.99, 13.25], [-7.05, 4.67, 13.41], [-7.05, 2.05, 14.64], [-7.53, 0.38, 14.81], [-10.04, 2.18, 14.81], [-9.27, 0.29, 14.97], [-6.76, 4.94, 16.21], [-7.53, 3.05, 16.37], [-5.02, 4.85, 16.37], [-9.56, 3.18, 16.54], [-9.56, 0.56, 17.76], [-5.02, 2.23, 17.93], [-7.53, 0.44, 17.93], [-6.76, 2.32, 18.09], [-9.26, 2.91, 19.32], [-0.01, 4.78, 19.44], [-7.52, 2.99, 19.5], [-7.03, 4.66, 19.63], [-7.05, 2.06, 20.91], [-7.52, 0.38, 21.01], [-10.02, 2.18, 21.03], [-9.27, 0.28, 21.11], [-6.73, 4.9, 22.4], [-7.52, 3.05, 22.71], [-5.0, 4.9, 22.67], [-9.56, 3.24, 22.74], [-9.56, 0.67, 23.78], [-5.08, 2.23, 24.21], [-7.63, 0.53, 23.87], [-6.75, 2.2, 24.49], [-3.02, 2.16, 43.58], [-3.07, 4.67, 43.6], [-0.89, 3.47, 43.54], [-5.91, 3.43, 43.58], [-2.39, 3.44, 43.03], [-4.03, 0.81, 42.42], [-9.39, 3.43, 42.3], [-6.09, 3.43, 42.12], [-2.49, 3.45, 41.5], [-7.56, 3.44, 41.6], [-5.46, 4.7, 41.41], [-5.46, 2.15, 41.41], [-0.17, 4.79, 40.88], [-0.19, 2.06, 40.89], [-8.11, 0.83, 40.85], [-2.93, 0.84, 40.63], [-9.52, 0.82, 40.29], [-1.4, 3.42, 39.74], [-6.33, 0.81, 39.86], [-3.21, 0.82, 39.16], [-9.75, 0.82, 38.81], [-4.65, 0.82, 38.71], [-2.53, 2.07, 38.53], [-2.54, 4.79, 38.55], [-7.28, 2.16, 38.32], [-7.29, 4.7, 38.33], [-5.19, 3.44, 38.22], [-0.1, 3.43, 38.05], [-6.61, 3.44, 37.7], [-8.49, 0.82, 37.13], [-3.47, 3.43, 37.13], [-0.32, 3.44, 36.56], [-6.84, 3.45, 36.21], [-1.74, 3.45, 36.04], [-9.69, 4.7, 35.96], [-9.66, 2.18, 35.95], [-4.38, 4.78, 35.66], [-4.42, 2.07, 35.67], [-2.29, 0.82, 35.58], [-7.23, 0.82, 35.41], [-3.71, 0.82, 35.07], [-5.58, 3.43, 34.49], [-0.57, 0.82, 34.49], [-7.46, 0.82, 33.92], [-3.93, 0.83, 33.58], [-8.88, 0.84, 33.4], [-6.78, 2.09, 33.32], [-6.76, 4.79, 33.31], [-1.47, 2.16, 33.02], [-1.52, 4.68, 33.03], [-9.42, 3.44, 32.95], [-4.33, 3.43, 32.77], [-0.81, 3.44, 32.43], [-2.68, 0.82, 31.85], [-7.7, 3.43, 31.85], [-4.55, 3.44, 31.28], [-1.04, 3.5, 30.95], [-5.98, 3.45, 30.77], [-3.86, 4.69, 30.65], [-3.9, 2.16, 30.67], [-8.57, 4.71, 30.31], [-8.59, 1.98, 30.46], [-6.45, 0.79, 30.2], [-1.43, 1.02, 30.15], [-7.9, 0.76, 29.76], [-9.85, 3.22, 29.29], [-4.76, 0.76, 29.07], [-1.61, 0.71, 28.68], [-8.14, 0.87, 28.27], [-3.0, 0.86, 28.07], [-0.78, 1.82, 27.92], [-1.13, 4.53, 28.4], [-5.63, 2.29, 27.66], [-5.47, 4.78, 27.33], [-3.41, 3.44, 27.72], [-8.58, 3.47, 27.57], [-4.78, 3.45, 27.07], [-7.34, 1.67, 26.5], [-1.84, 3.06, 26.46], [-9.06, 4.06, 26.22], [-4.48, 3.09, 25.57], [-0.4, 4.65, 26.09], [-7.89, 4.91, 25.73], [-9.18, 2.68, 25.42]], "largest_force_eV_per_A": 0.079}, "notes_on_the_results": {"warnings": ["The joined cell has rearranged, moving an atom of O in InPO₄ by 1.4 Å, and another search could end elsewhere.", "Alone, the slab of InPO₄ has rearranged, moving an atom of O by 1.4 Å. Its bare levels are that slab's, and the work is measured against it."]}, "run_times": ["structure search with the learned potential PET-MAD and D3 (180 atoms): 1,211 s on 16 vCPUs (AMD EPYC).", "r²SCAN+rVV10 potentials and edges of a bulk crystal in our DFT code, 2 runs (12 to 16 atoms): 5 to 8 s each on 16 vCPUs (AMD EPYC).", "HSE06 band edges of a bulk crystal in our DFT code, 2 runs (12 to 16 atoms): 12 to 18 s each on 16 vCPUs (AMD EPYC, Intel Xeon).", "r²SCAN+rVV10 relaxation of a slab in our DFT code, 5 runs (84 to 180 atoms): 69 to 788 s each on 16 vCPUs (Intel Xeon).", "r²SCAN+rVV10 single point of a slab in our DFT code, 5 runs (84 to 180 atoms): 32 to 223 s each on 16 vCPUs (Intel Xeon)."]}